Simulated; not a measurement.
{"formula": "PtZn2Al6", "space_group": "Immm", "property": "plasma frequency and Fermi velocity", "method": {"name": "r²SCAN", "program": "The DFT code and BoltzTraP2 26.3.1", "known_error": "In our tests on 28 metals, its plasma frequencies missed the measured ones by 13% in the median and were mostly too high, most of all in the magnets Fe and FeSn, at 1.7 and 2.6 times the measured."}, "notes": ["BoltzTraP2 interpolated the bands from 578 irreducible k-points. The sums over the Fermi surface are at 300 K, without spin–orbit coupling. The plasma frequency is Drude's, unscreened. All electrons are taken to have one mean free path λ, which isn't calculated. Correlations that make electrons heavier are left out."], "values": {"plasma_frequency_eV": 5.98, "rms_fermi_velocity_1e5_m_per_s": 9.76, "resistivity_times_mean_free_path_1e-16_ohm_m2": 14.6, "lowest_plasma_frequency_eV": 5.27, "highest_plasma_frequency_eV": 6.38, "resistivity_times_mean_free_path_along_best_axis_1e-16_ohm_m2": 12.7, "resistivity_times_mean_free_path_along_worst_axis_1e-16_ohm_m2": 18.0}, "structure": {"cell": {"a": 4.166, "b": 5.91, "c": 12.523}, "sites": [["Pt", "2a", 0, 0, 0], ["Zn", "4i", 0, 0, 0.3324], ["Al", "4h", 0, 0.2524, 0.5], ["Al", "8l", 0, 0.2485, 0.1646]], "relaxed_in": "r²SCAN", "starting_structure": "a guess, made by putting other elements into another crystal's structure, and relaxing or resizing it with learned potentials"}, "ground_state": {"method": "r²SCAN", "program": "dft", "energy_above_hull_meV_per_atom": 0, "magnetic_order": "none"}, "notes_on_the_results": {"notes": ["The plasma frequency is 6.38 eV along a, 6.23 along c and 5.27 along b, with a root mean square of 5.98. On their own k-mesh, these sums have 0.25 states per eV and atom at the Fermi level.", "The resistivity times λ is 12.7 × 10⁻¹⁶ Ω m² along a, 14.0 along c and 18.0 along b, with a harmonic mean of 14.6."]}, "run_times": {"this_property": ["r²SCAN single point with band energies (9 atoms, 320 k-points, bands at 93 k-points): 17 s on 4 vCPUs (AMD EPYC).", "r²SCAN single point with band energies, 4 runs (9 atoms, 320 k-points): from 8 s (bands at 249 k-points) to 13 s (bands at 320 k-points) on 16 vCPUs (AMD EPYC), summing to 46 s.", "BoltzTraP2, band interpolation and Boltzmann transport, 3 runs (9 atoms, 5 bands): from 10 s (93 irreducible k-points) to 11 s (578 irreducible k-points) on 4 vCPUs (AMD EPYC), summing to 32 s.", "Together these used 16 vCPU-minutes."]}}